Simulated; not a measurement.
{"property": "local vibrational modes of a defect", "host": "wurtzite ZnO", "formula": "ZnO", "defect": "Cu on a site of Zn paired with Si on a site of Zn", "symbol": "Cu_Zn–Si_Zn", "charge": "+2", "space_group_of_the_host": "P6_3mc", "series": ["Local modes of Si on a site of Zn paired with another defect, in wurtzite ZnO", "Local modes of Cu_Zn–Si_Zn in wurtzite ZnO, by charge", "Local modes of Cu_Zn–Si_Zn(+2) across hosts"], "method": "Every value is calculated by DFT, and not measured, in the plane-wave PAW program VASP 6.6.1, and is in the meta-GGA r²SCAN unless it's under another method's name. The cell has 72 sites, on the lattice of r²SCAN in our DFT code, with one mean-value k-point, a cutoff of 500 eV and the PAW files Cu_GW, O_GW_new, Si and Zn_GW. Its charge has a uniform background, and its forces no correction for that. Each run began with a rough one in PBEsol, from neutral atoms, whose mismatch in charge can set off a BRMIX warning there. The form and spin that it starts from were the lowest at this charge in HSE06, in a search of many sites, shapes and spins in our DFT code, on an earlier build, in which this charge is stable for some Fermi levels. That leaves out states whose carrier spreads into the host's bands. Such a search misses a lower form in about 4% of cases. r²SCAN relaxed that start, and moved the light atom (Si#1) by ±0.02 Å along three axes. The other force constants began as the perfect supercell's in r²SCAN, with guessed springs for new bonds. Those that a local mode needs were then calculated, by further moves along it, until at least 95% of it lay along calculated moves. That analysis is by our own code. To compare methods, the screened hybrid HSE06 and the GGAs PBEsol and RPBE were each set to relax the defect in that cell, and to move it there along the highest of those modes, up to three (only the highest of a degenerate set), allowing for a small change in their shape. All keep that one lattice. Each method's own would change its values. There is no dispersion term, spin–orbit coupling, temperature or zero-point expansion of the lattice.", "lab_check": "For modes of heavier atoms, r²SCAN passed a check against 45 measured lines in semiconductors, with none in an oxide. It found no mode for one. Its harmonic values of the rest were 2.0% off on average and 9% at worst, and its changes between defects in one host were 8% off, with the right sign in 269 of the 270 that were over 3%. HSE06 was about 2% off, and PBEsol and RPBE 3 to 4% too low. Over both H and heavier atoms, 45 isotope shifts were 4.6% off. Most of the measured lines were read in abstracts, reviews and tables, and no mode in a gap of the host's bands was among them.", "known_error": "In 95 defects in oxides, nitrides and other crystals with wide gaps, a cell of about twice this size changed local modes by 0.5% on average and 2.6% at most, but for one that relaxed otherwise. A 2×2×2 k-mesh changed those of about 120 defects by 0.2% on average and 3% at most. Harder PAW files at 950 eV changed 115 defects' modes by 0.5% on average and 7% at most. Moving every atom changed three defects' by at most 0.2%. A mode near a band's edge can count as local in one cell and not in another, and one can be missed if it's weakly localised, above all in a gap, or if it lies mostly on a displaced neighbour. Under 1,000 cm⁻¹ HSE06's values, which come from its forces, are now and then rough. ", "definitions": "A local mode here lies outside the perfect crystal's phonon bands (over 1% above their top, or in a gap and 2.5% clear of them), and has at least 30% of its kinetic energy on the light atoms and their neighbours. The defect's other atoms may have modes of their own, which are given apart, and only where they were calculated and lie over 2% above the bands. The point group is that of the atoms within about 3 Å of the defect, to 0.05 Å. Modes that it makes degenerate are given as one, at their mean, since the cell's shape and its k-points can split them, and can lower the point group too. Wavenumbers are harmonic unless they're called anharmonic, and are for each element's commonest isotope. Whether a mode shows in infrared absorption or Raman scattering isn't calculated. A light atom's force constants and own wavenumbers are with every other atom held, along its three principal axes, and aren't lines of a spectrum. Its quartiles are those of the wavenumbers among which its kinetic energy along that axis is shared once all atoms move. Inside the host's bands these are rough, since they rest mostly on the perfect crystal's force constants, and are no sharp lines. A small v is a vacancy.", "structure_in_r²SCAN": {"shape": "One Si lies on a 4-fold site of Zn, with 4 O at 1.64 to 1.67 Å. One Cu lies 0.39 Å from a 4-fold site of Zn, with 3 O at 1.88 to 1.90 Å. Those two atoms are 3.60 Å apart.", "point_group": "C1", "atoms_Å": {"Si#1": "0.000 0.000 0.000", "O#2": "-1.300 -0.827 -0.555", "O#3": "-0.019 1.581 -0.529", "O#4": "1.394 -0.751 -0.526", "O#5": "-0.004 0.020 1.670", "Cu#6": "-3.594 0.108 0.187"}, "largest_force_left_eV/Å": 0.005}, "electrons_in_r²SCAN": {"net_spin_μB": 1, "moments_in_the_atoms'_spheres_μB": {"Cu#6": 0.62}, "least_gap_within_one_spin_at_the_k_point_eV": 1.04, "energies_of_other_net_spins_above_it_unrelaxed_eV": {"3 μB": 2.26}}, "top_of_the_host's_phonon_bands_in_r²SCAN": "584 cm⁻¹, from the force constants of a perfect cell of 140 sites. Those lack the long-range field of the longest longitudinal optical waves, which may lie higher, or in a gap. Without that field a gap among the optical bands can also close, and a mode in it then isn't listed.", "local_modes": [{"r²SCAN_wavenumber_cm⁻¹": 885, "degeneracy": 1, "lies": "52% above the host's phonon bands", "motion": "It mainly stretches O#2–Si#1.", "shares_of_its_kinetic_energy": {"O#2": 0.53, "Si#1": 0.43}, "moves_for_a_longest_of_1": {"Si#1": "0.52 0.38 0.23", "O#2": "-0.77 -0.53 -0.36", "O#3": "-0.02 -0.16 0.04", "O#4": "-0.10 0.02 0.02", "O#5": "-0.03 -0.02 -0.12"}, "changes_of_bonds_with_those_moves": {"Si#1–O#2": 1.68, "Si#1–O#3": -0.45, "Si#1–O#4": -0.29, "Si#1–O#5": -0.35}, "direction_of_Si#1's_move": "70° from the c axis", "isotopes_in_r²SCAN": [{"change": "³⁰Si in place of ²⁸Si at Si#1", "wavenumber_cm⁻¹": 872, "shift_cm⁻¹": -12.5}, {"change": "¹⁸O in place of ¹⁶O at O#2", "wavenumber_cm⁻¹": 860, "shift_cm⁻¹": -24.7}], "by_method_cm⁻¹": {"r²SCAN": 885, "HSE06": 890, "PBEsol": 862, "RPBE": 874}, "methods'_range_as_%_of_their_mean": 3.2}, {"r²SCAN_wavenumber_cm⁻¹": 818, "degeneracy": 1, "lies": "40% above the host's phonon bands", "shares_of_its_kinetic_energy": {"Si#1": 0.45, "O#4": 0.28, "O#3": 0.24}, "moves_for_a_longest_of_1": {"Si#1": "-0.55 0.77 0.01", "O#2": "0.08 0.02 0.04", "O#3": "0.04 -0.89 0.29", "O#4": "0.84 -0.45 -0.29", "O#5": "0.04 -0.05 -0.05"}, "changes_of_bonds_with_those_moves": {"Si#1–O#2": -0.13, "Si#1–O#3": -1.67, "Si#1–O#4": 1.81}, "direction_of_Si#1's_move": "89° from the c axis", "isotopes_in_r²SCAN": [{"change": "³⁰Si in place of ²⁸Si at Si#1", "wavenumber_cm⁻¹": 806, "shift_cm⁻¹": -12.1}], "by_method_cm⁻¹": {"r²SCAN": 818, "HSE06": 835, "PBEsol": 790, "RPBE": 813}, "methods'_range_as_%_of_their_mean": 5.5}, {"r²SCAN_wavenumber_cm⁻¹": 811, "degeneracy": 1, "lies": "39% above the host's phonon bands", "motion": "It mainly stretches O#5–Si#1.", "shares_of_its_kinetic_energy": {"Si#1": 0.44, "O#5": 0.34, "O#3": 0.11, "O#4": 0.08}, "moves_for_a_longest_of_1": {"Si#1": "0.23 0.18 -0.81", "O#2": "0.01 0.00 0.05", "O#3": "-0.01 -0.51 0.22", "O#4": "-0.40 0.19 0.18", "O#5": "-0.02 -0.01 1.00"}, "changes_of_bonds_with_those_moves": {"Si#1–O#3": -0.98, "Si#1–O#4": -0.84, "Si#1–O#5": 1.81}, "direction_of_Si#1's_move": "20° from the c axis", "isotopes_in_r²SCAN": [{"change": "³⁰Si in place of ²⁸Si at Si#1", "wavenumber_cm⁻¹": 799, "shift_cm⁻¹": -11.9}, {"change": "¹⁸O in place of ¹⁶O at O#5", "wavenumber_cm⁻¹": 800, "shift_cm⁻¹": -10.9}], "by_method_cm⁻¹": {"r²SCAN": 811, "HSE06": 826, "PBEsol": 783, "RPBE": 804}, "methods'_range_as_%_of_their_mean": 5.4}, {"r²SCAN_wavenumber_cm⁻¹": 771, "degeneracy": 1, "lies": "32% above the host's phonon bands", "motion": "It's mostly a motion of other atoms, with under a tenth of its kinetic energy on Si#1.", "shares_of_its_kinetic_energy": {"O#5": 0.29, "O#4": 0.28, "O#3": 0.27, "O#2": 0.12, "Si#1": 0.03}, "moves_for_a_longest_of_1": {"Si#1": "-0.18 -0.10 -0.09", "O#2": "-0.49 -0.36 -0.24", "O#3": "0.01 0.92 -0.31", "O#4": "0.83 -0.41 -0.30", "O#5": "0.01 0.01 1.00"}, "changes_of_bonds_with_those_moves": {"Si#1–O#2": 0.43, "Si#1–O#3": 1.04, "Si#1–O#4": 1.05, "Si#1–O#5": 1.09}, "isotopes_in_r²SCAN": [{"change": "³⁰Si in place of ²⁸Si at Si#1", "wavenumber_cm⁻¹": 771, "shift_cm⁻¹": -0.8}]}], "light_atoms_in_r²SCAN": [{"atom": "Si#1", "neighbours_Å": {"O#2": 1.637, "O#3": 1.668, "O#4": 1.669, "O#5": 1.67}, "principal_axes": [{"axis": "-0.71 -0.62 -0.33", "force_constant_eV/Å²": 42.9, "own_wavenumber_cm⁻¹": 646, "quartiles_cm⁻¹": [260, 520, 880]}, {"axis": "-0.58 0.78 -0.22", "force_constant_eV/Å²": 37.8, "own_wavenumber_cm⁻¹": 606, "quartiles_cm⁻¹": [260, 510, 820]}, {"axis": "-0.39 -0.04 0.92", "force_constant_eV/Å²": 37.1, "own_wavenumber_cm⁻¹": 601, "quartiles_cm⁻¹": [270, 510, 810]}]}], "bonds_by_method_Å": {"mean from Si#1 to O#2, O#3, O#4 and O#5": {"r²SCAN": 1.661, "HSE06": 1.657, "PBEsol": 1.673, "RPBE": 1.667}}, "host_crystal": {"primitive_cell_Å": ["3.2354 0.0000 0.0000", "-1.6177 2.8020 0.0000", "0.0000 0.0000 5.2115"], "supercell_matrices": {"72 sites": [[-1, -3, -1], [1, 3, -1], [3, 0, -1]]}}, "run_times": ["r²SCAN relaxation, force constants and local modes, in VASP, in the small cell (72 atoms): 11,764 s on 16 vCPUs (AMD EPYC).", "HSE06 relaxation and displacements, in VASP, in the small cell (72 atoms): 17,429 s on 32 vCPUs (AMD EPYC).", "PBEsol relaxation and displacements, in VASP, in the small cell (72 atoms): 1,802 s on 16 vCPUs (AMD EPYC).", "RPBE relaxation and displacements, in VASP, in the small cell (72 atoms): 2,377 s on 16 vCPUs (AMD EPYC).", "r²SCAN single point at another spin, in VASP, in the small cell (72 atoms): 426 s on 16 vCPUs (AMD EPYC)."]}